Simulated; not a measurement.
{"series": "Adsorption of the compounds MI4 on Si₀.₅Ge₀.₅(100)-(2×1), with one H on each dimer atom", "what_changes": "the central atom M", "about": "These values are gathered from the members' own records, and the series may have further members that aren't given here. A pair of members is compared in the methods that have both. The methods disagree on it if two put it in opposite orders, each by more than any stated margin, and it's otherwise too close to tell if one is within that margin. Signs are counted likewise. A percentage is null where the mean size is within the margin. Agreement between methods doesn't show that they're right.", "quantities": [{"quantity": "adsorption energy, in eV", "methods_and_checks": ["Plane-wave PAW DFT, with one adsorbate in a periodic slab's cell. A learned potential proposed the poses, r²SCAN+rVV10 relaxed the best, and the other functionals took its lowest structure, which they relaxed again on metals and left as it was elsewhere, so another form may be lower in them. Each value is for the lowest structure found in which the adsorbate stays whole, counted from the clean slab and the free adsorbate, and is negative for binding. A member that reacted in every start, or in effect in its lowest structure, is missing. Reactions weren't searched for and no barrier was calculated, so a member with no remark on a lower product may be only metastable too. Members can also differ in their cell, as each one's coverage shows, and unlike surfaces in their slab's thickness and in how fully they're ended."], "members": [{"member": "SiI4", "note": "0.8 per nm²; no bond to the surface; its class is unchecked against measurements", "r²SCAN+rVV10": -0.48, "rev-vdW-DF2": -0.46, "RPBE-D3": -0.54, "HSE06-D3": -0.8, "ωB97M-V": -0.63}, {"member": "TiI4", "note": "0.8 per nm²; no bond to the surface; its class is unchecked against measurements", "r²SCAN+rVV10": -0.49, "rev-vdW-DF2": -0.46, "RPBE-D3": -0.58, "HSE06-D3": -0.84, "ωB97M-V": -0.64}, {"member": "HfI4", "note": "0.8 per nm²; Hf partly bonded to the surface's H at 2.37 Å; its class is unchecked against measurements", "r²SCAN+rVV10": -0.53, "rev-vdW-DF2": -0.49, "RPBE-D3": -0.6, "HSE06-D3": -0.96, "ωB97M-V": -0.7}], "agreement": {"margin": 0.05, "all methods": {"on_each_member's_sign": {"agree": 3, "disagree": 0}, "on_each_pair's_order": {"agree": 0, "disagree": 0, "too_close_to_tell": 3}}, "rev-vdW-DF2 against r²SCAN+rVV10": {"on_each_member's_sign": {"agree": 3, "disagree": 0}, "on_each_pair's_order": {"agree": 0, "disagree": 0, "too_close_to_tell": 3}, "mean_difference": 0.03, "mean_absolute_difference_as_percent_of_the_mean_size": 6.0, "mean_absolute_difference_in_changes_between_members_as_percent_of_their_mean_size": null}, "RPBE-D3 against r²SCAN+rVV10": {"on_each_member's_sign": {"agree": 3, "disagree": 0}, "on_each_pair's_order": {"agree": 0, "disagree": 0, "too_close_to_tell": 3}, "mean_difference": -0.0733, "mean_absolute_difference_as_percent_of_the_mean_size": 14.7, "mean_absolute_difference_in_changes_between_members_as_percent_of_their_mean_size": null}, "HSE06-D3 against r²SCAN+rVV10": {"on_each_member's_sign": {"agree": 3, "disagree": 0}, "on_each_pair's_order": {"agree": 0, "disagree": 0, "too_close_to_tell": 3}, "mean_difference": -0.367, "mean_absolute_difference_as_percent_of_the_mean_size": 73.3, "mean_absolute_difference_in_changes_between_members_as_percent_of_their_mean_size": null}, "ωB97M-V against r²SCAN+rVV10": {"on_each_member's_sign": {"agree": 3, "disagree": 0}, "on_each_pair's_order": {"agree": 0, "disagree": 0, "too_close_to_tell": 3}, "mean_difference": -0.157, "mean_absolute_difference_as_percent_of_the_mean_size": 31.3, "mean_absolute_difference_in_changes_between_members_as_percent_of_their_mean_size": null}}}]}